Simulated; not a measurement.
{"formula": "Tl4H4Te2O10·10H2O", "space_group": "P-1", "property": "Bader charges", "method": {"name": "r²SCAN+rVV10, with Bader's analysis of the density", "program": "our DFT code", "known_error": "In our tests on over 100 crystals, our DFT code's and VASP's mean charges of an element differed by 0.01 e in the median, and by about 0.3 e at most, in perchlorates, where our DFT code's match a calculation with all the electrons."}, "notes": ["Sites are numbered by element in the order of the structure's list, and are given only where an element's atoms differ by 0.05 e or more.", "A Bader charge is not an oxidation state: in a salt it's usually smaller, and in an alloy it also counts how the atoms share the space.", "Our own script averages the atoms' charges, and gives any maximum of the density on a bond between two like atoms of a non-metal or metalloid to those atoms.", "The values leave out spin–orbit coupling.", "The remaining notes are on the crystal's structure and ground state.", "The gap in r²SCAN+rVV10 is typically 20 to 30% too narrow, by our tests."], "values": {"mean_charges_e": {"Tl": 0.83, "H": 0.63, "Te": 3.41, "O": -1.26}, "charges_of_unlike_sites_e": {"O1": -1.24, "O2": -1.22, "O3": -1.26, "O4": -1.29, "O5": -1.27, "O6": -1.27, "O7": -1.29, "O8": -1.26, "O9": -1.26, "O10": -1.27}, "mean_basin_volumes_Å3": {"Tl": 29.8, "H": 1.7, "Te": 8.7, "O": 16.4}}, "structure": {"cell": {"a": 7.095, "b": 8.145, "c": 9.138, "alpha": 101.91, "beta": 98.32, "gamma": 94.17}, "sites": [["Tl", "2i", 0.0715, 0.3713, 0.2892], ["Tl", "2i", 0.4156, 0.9466, 0.7974], ["H", "2i", 0.0806, 0.1053, 0.9256], ["H", "2i", 0.1332, 0.2681, 0.5939], ["H", "2i", 0.1801, 0.0585, 0.0756], ["H", "2i", 0.186, 0.3634, 0.8307], ["H", "2i", 0.2426, 0.7971, 0.0634], ["H", "2i", 0.2931, 0.3304, 0.9797], ["H", "2i", 0.3076, 0.6299, 0.9717], ["H", "2i", 0.2934, 0.6599, 0.5205], ["H", "2i", 0.4092, 0.6419, 0.3134], ["H", "2i", 0.3666, 0.529, 0.6171], ["H", "2i", 0.4168, 0.1472, 0.4982], ["H", "2i", 0.4823, 0.4439, 0.8145], ["Te", "2i", 0.1374, 0.9285, 0.3898], ["O", "2i", 0.0356, 0.2852, 0.66], ["O", "2i", 0.0903, 0.9445, 0.604], ["O", "2i", 0.1297, 0.9238, 0.1856], ["O", "2i", 0.205, 0.1186, -0.0042], ["O", "2i", 0.2804, 0.154, 0.4568], ["O", "2i", 0.2506, 0.5655, 0.5645], ["O", "2i", 0.3184, 0.7529, 0.9844], ["O", "2i", 0.289, 0.4131, 0.9161], ["O", "2i", 0.3519, 0.8173, 0.4287], ["O", "2i", 0.4478, 0.5322, 0.2651]], "relaxed_in": "r²SCAN+rVV10", "starting_structure": "a guess, made by putting other elements into another crystal's structure, and relaxing or resizing it with learned potentials"}, "ground_state": {"method": "r²SCAN+rVV10", "program": "our DFT code", "energy_above_hull_meV_per_atom": 5, "magnetic_order": "none"}, "run_times": {"this_property": ["Our DFT code, r²SCAN+rVV10 single point with Bader charges (50 atoms, 84 k-points): 40 s on 16 vCPUs (Intel Xeon)."]}}